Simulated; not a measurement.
{"material": "I4₁md NbP(103) on Pnma Sb₂S₃(101)", "family": "metals on semiconductors and insulators", "design": {"substrate": "Sb2S3", "film": "NbP", "fit": 1}, "method": "One abrupt interface between two stoichiometric slabs in vacuum, at 0 K, with the film strained to the substrate. Indices are on the axes of each space group's standard setting. Each crystal was relaxed beforehand in r²SCAN+rVV10 in VASP. The learned potential PET-MAD ranked its faces and endings, and with D3 chose the arrangement, and but for magnetic metals and some other magnets set the film's thinning and inner displacements and each slab's far face, which DFT holds as they are. r²SCAN+rVV10 in our DFT code (PAW, 480 eV, dipole correction) relaxed up to 6 Å on each side of the interface, and the same atoms of each slab alone, for up to three pairs of endings. The values are those of the pair with the highest work of separation less the cost of its two cuts, which is the potential's less what the bare slabs gain in DFT. Band edges are those of the unstrained bulk crystals in HSE06, plus any spin–orbit shift from r²SCAN in VASP, lined up by the atoms' potentials in each slab's middle, and followed to the interface along any field there.", "check_against_measurements": {"summary": "The barriers were compared with published measurements on 249 pairs, whatever face was measured and with a pair's two barriers related by its measured gap, and were 0.45 eV off for electrons and 0.53 for holes (root mean square), with the largest misses on wide gaps. Their differences between two substrates under one metal beat predicting none, though for electrons only narrowly without the gaps of over 5 eV, but those between two metals on one substrate didn't: they were 0.44 eV off against 0.38, though 70% of those measured at 0.2 eV or more had the right sign. The works were compared with those of 62 pairs, mostly from liquid drops on ceramics or glass and then raised by 28% (the median by which the solid metals' calculated surface energies exceed their liquids' measured surface tensions), and were 0.76 J/m² too high on average, most of all on nitrides, SiC and diamond, and their differences were worse than predicting none (1.04 against 0.54 J/m²). The dipole is unchecked. Where two metals' barriers were calculated to differ by 0.65 eV or more, the measured difference was typically a third of that, so a ranking of metals is the calculation's, and may not hold in real contacts. The 25 electron barriers that were calculated at 0.6 eV or less, with 1.5 eV or more for holes, were 0.5 eV too low on average. About a fifth of the library was added after this comparison: most of its magnets, ordered alloys and semimetals, every crystal of over 24 atoms, and those with Pr, Nd or a noble gas. Eleven electron barriers with those metals, seven of them Cr's, were then 0.77 eV off, or 0.43 without Cr on BN, which was 2.2 eV too low. Three more were stopped unfinished.", "properties": {"electron barrier": {"bar": "missed, with an error in a change of substrate of 0.63 eV, against a bar of 0.40 and 1.31 for predicting no change", "least_change_taken_as_resolved": "0.65 eV"}, "hole barrier": {"bar": "missed, with an error in a change of substrate of 0.80 eV, against a bar of 0.40 and 1.71 for predicting no change", "least_change_taken_as_resolved": "0.8 eV"}}, "failed": {"a barrier's change between two metals on one substrate": "an error of 0.44 eV, against a bar of 0.40 and 0.38 for predicting no change", "work of separation": "an error in a change of 1.04 J/m², against a bar of 0.45 and 0.54 for predicting no change"}}, "known_limit": "Against measurements of liquid metals on crystals with a gap, this method's works of separation did worse than predicting no change. They are those of ideal, clean faces, and can be many times the measured ones, above all on diamond, SiC and nitrides.", "warnings": ["Nothing tests how far the two crystals would react in time, or whether this interface could be grown. Other faces, endings or oxygen contents can give very different values."], "caution": "Some of these results are doubtful; see the notes after them.", "substrate": {"formula": "Sb2S3", "space_group": "Pnma", "lattice_lengths_A": [11.443, 3.839, 11.22], "face": "(101)", "cells_in_the_ending": 1, "outer_planes_before_relaxing": "S, S at 1.3 Å, Sb at 1.7 Å, SbS at 2.1 Å", "on_the_relaxed_bare_face": "each element's outermost atom lies at a depth of 0.0 Å for S and 1.6 Å for Sb", "hse06_gap_eV": 1.78, "r2scan_rvv10_gap_without_spin_orbit_coupling_eV": 1.47, "spin_orbit_coupling_included": true, "bare_ionisation_energy_eV": 6.25, "bare_electron_affinity_eV": 4.47}, "film": {"formula": "NbP", "space_group": "I4_1md", "lattice_lengths_A": [3.334, 3.334, 11.399], "face": "(103)", "cells_in_the_ending": 1, "outer_planes_before_relaxing": "P, NbP at 0.6 Å, Nb at 1.3 Å, P at 2.5 Å", "on_the_relaxed_bare_face": "each element's outermost atom lies at a depth of 0.0 Å for P and 0.8 Å for Nb", "note": "The lattice lengths are the unstrained crystal's, and the bare levels the strained film's.", "bare_work_function_eV": 4.99}, "fit": "5 cells of NbP(103) on 2 of Sb₂S₃(101), with [3-1-1] along [010], in 123.0 Å² and 220 atoms; the film is strained by −0.4% and −2.3% in the plane and +1.0% along its normal", "values": {"electron_barrier_eV": 0.53, "hole_barrier_eV": 1.25, "work_of_separation_J_per_m2": 0.72, "shortest_distance_across_A": 2.48, "interface_dipole_eV": -0.02}, "standard_errors": {}, "definitions": {"electron_barrier_eV": "The substrate's conduction edge less the Fermi level.", "hole_barrier_eV": "The Fermi level less the substrate's valence edge.", "work_of_separation_J_per_m2": "The energy to part the interface into two relaxed slabs, with the film still strained.", "shortest_distance_across_A": "The shortest distance between an atom of the substrate and one of the film.", "interface_dipole_eV": "How far joining raises the film's levels against the substrate's, from where a common vacuum level puts them."}, "search": ["the learned potential PET-MAD, with D3's dispersion, relaxed 32 placings, and has a work of separation of 0.81 J/m² for this one", "Sb₂S₃ ends, before relaxing and in one cell of its face, in S, S at 1.3 Å, Sb at 1.7 Å, SbS at 2.1 Å", "NbP ends, before relaxing and in one cell of its face, in P, NbP at 0.6 Å, Nb at 1.3 Å, P at 2.5 Å"], "other_endings": [], "bonding": "shortest distance across 2.48 Å (Nb–S, the film's atom first); contacts within 1.17 times their covalent radii and 0.7 Å of both atoms' shortest: Nb–S 4.9 per nm² at 2.48–2.82 Å, P–Sb 2.4 per nm² at 2.56–2.75 Å, Nb–Sb 0.8 per nm² at 3.04 Å", "structure": {"cell_A": [[-7.678, 0.0, 0.0], [-3.839, -16.026, 0.0], [0.0, 0.0, 50.4]], "symbols": "S S Sb S Sb Sb S Sb S S S S Sb S Sb Sb S Sb S S S S Sb S Sb Sb S Sb S S S S Sb S Sb Sb S Sb S S S S Sb S Sb Sb S Sb S S S S Sb S Sb Sb S Sb S S S S Sb S Sb Sb S Sb S S S S Sb S Sb Sb S Sb S S S S Sb S Sb Sb S Sb S S S S Sb S Sb Sb S Sb S S S S Sb S Sb Sb S Sb S S S S Sb S Sb Sb S Sb S S Nb Nb P P Nb Nb P P Nb Nb P P Nb Nb P P Nb Nb P P Nb Nb P P Nb Nb P P Nb Nb P P Nb Nb P P Nb Nb P P Nb Nb P P Nb Nb P P Nb Nb P P Nb Nb P P Nb Nb P P Nb Nb P P Nb Nb P P Nb Nb P P Nb Nb P P Nb Nb P P Nb Nb P P Nb Nb P P Nb Nb P P Nb Nb P P Nb Nb P P", "substrate_atoms": 120, "positions_from_the_learned_potential_A": [[-4.8, -1.7, 6.92], [-6.71, -4.52, 8.24], [-6.72, -2.03, 8.5], [-6.72, -7.98, 8.64], [-4.81, -9.57, 8.99], [-4.79, -5.3, 9.93], [-6.72, -11.9, 10.01], [-4.8, -13.91, 10.49], [-4.8, -3.05, 10.89], [-6.72, -15.58, 11.28], [-4.8, -9.23, 11.45], [-6.71, -5.81, 12.02], [-6.73, -10.94, 12.27], [-4.8, -12.96, 12.75], [-6.72, -3.49, 12.85], [-6.72, -15.21, 13.79], [-4.8, -0.85, 13.92], [-4.8, -6.73, 14.25], [-4.8, -4.22, 14.57], [-4.8, -9.82, 14.9], [-6.72, -6.84, 15.92], [-6.72, -12.43, 16.24], [-6.72, -9.93, 16.57], [-6.72, -15.8, 16.89], [-4.8, -1.44, 17.03], [-4.8, -13.19, 17.95], [-6.72, -3.69, 18.03], [-4.8, -5.72, 18.5], [-4.8, -10.89, 18.84], [-6.72, -7.42, 19.3], [-4.8, -1.07, 19.53], [-6.72, -13.62, 19.99], [-6.72, -2.76, 20.32], [-4.8, -4.79, 20.79], [-6.72, -11.32, 20.87], [-6.72, -7.04, 21.8], [-4.8, -8.71, 21.94], [-4.8, -14.59, 22.26], [-4.8, -12.08, 22.58], [-4.8, -1.65, 22.91], [-6.72, -14.69, 23.93], [-6.72, -4.26, 24.25], [-6.72, -1.76, 24.58], [-6.72, -7.63, 24.9], [-4.8, -9.3, 25.04], [-4.87, -4.97, 25.81], [-6.65, -11.63, 26.13], [-4.82, -13.58, 26.55], [-4.75, -2.7, 26.89], [-6.76, -15.31, 27.31], [-4.81, -8.94, 27.61], [-6.75, -5.31, 27.9], [-6.66, -10.64, 28.4], [-4.75, -12.76, 28.91], [-6.74, -2.9, 28.43], [-6.65, -14.88, 29.87], [-4.71, -0.47, 30.44], [-4.75, -6.64, 30.34], [-5.17, -3.94, 30.53], [-6.9, -8.8, 31.2], [-0.96, -1.7, 6.92], [-2.88, -4.52, 8.24], [-2.88, -2.03, 8.5], [-2.88, -7.98, 8.64], [-8.64, -9.57, 8.99], [-8.63, -5.3, 9.93], [-2.88, -11.9, 10.01], [-8.64, -13.91, 10.49], [-0.96, -3.05, 10.89], [-10.56, -15.58, 11.28], [-8.64, -9.23, 11.45], [-2.88, -5.81, 12.02], [-2.89, -10.94, 12.27], [-8.64, -12.96, 12.75], [-2.88, -3.49, 12.85], [-10.56, -15.21, 13.79], [-0.96, -0.85, 13.92], [-8.64, -6.73, 14.25], [-8.64, -4.22, 14.57], [-8.64, -9.82, 14.9], [-2.88, -6.84, 15.92], [-10.56, -12.43, 16.24], [-2.88, -9.93, 16.57], [-10.56, -15.8, 16.89], [-0.96, -1.44, 17.03], [-8.64, -13.19, 17.95], [-2.88, -3.69, 18.03], [-8.64, -5.72, 18.5], [-8.64, -10.89, 18.84], [-2.88, -7.42, 19.3], [-0.96, -1.07, 19.53], [-10.56, -13.62, 19.99], [-2.88, -2.76, 20.32], [-8.64, -4.79, 20.79], [-2.88, -11.32, 20.87], [-2.88, -7.04, 21.8], [-8.64, -8.71, 21.94], [-8.64, -14.59, 22.26], [-8.64, -12.08, 22.58], [-0.96, -1.65, 22.91], [-10.56, -14.69, 23.93], [-2.88, -4.26, 24.25], [-2.88, -1.76, 24.58], [-2.88, -7.63, 24.9], [-8.64, -9.3, 25.04], [-8.72, -5.07, 26.09], [-2.91, -11.54, 26.12], [-8.63, -13.68, 26.61], [-1.0, -2.68, 26.75], [-10.44, -15.36, 27.44], [-8.6, -9.03, 27.61], [-2.73, -5.57, 28.09], [-2.87, -10.67, 28.41], [-8.64, -12.68, 28.89], [-2.92, -3.05, 29.81], [-10.6, -14.87, 29.89], [-0.94, -0.54, 29.76], [-8.75, -6.71, 29.58], [-1.33, -4.61, 30.95], [-2.69, -8.25, 30.82], [-5.7, -15.55, 43.41], [-8.87, -14.82, 42.94], [-3.5, -14.38, 43.48], [-6.81, -13.61, 42.49], [-11.39, -16.0, 41.37], [-6.77, -15.31, 40.59], [-9.26, -14.78, 40.57], [-4.62, -14.1, 39.96], [-8.47, -13.27, 38.71], [-4.66, -15.78, 38.06], [-7.11, -15.27, 38.07], [-10.21, -14.57, 37.43], [-6.35, -13.75, 36.2], [-9.47, -13.06, 35.54], [-4.99, -15.73, 35.57], [-8.1, -15.04, 34.94], [-4.24, -14.2, 33.67], [-7.34, -13.46, 33.18], [-9.75, -13.07, 32.96], [-6.06, -15.46, 32.55], [-2.63, -2.73, 43.41], [-5.8, -2.0, 42.94], [-0.43, -1.56, 43.48], [-3.74, -0.79, 42.49], [-8.31, -3.18, 41.37], [-3.7, -2.48, 40.59], [-6.19, -1.96, 40.57], [-1.55, -1.28, 39.96], [-5.4, -0.45, 38.71], [-1.59, -2.96, 38.06], [-4.04, -2.44, 38.07], [-7.13, -1.75, 37.42], [-3.27, -0.93, 36.2], [-6.38, -0.22, 35.54], [-1.91, -2.94, 35.54], [-5.01, -2.19, 34.88], [-1.17, -1.37, 33.7], [-4.35, -0.61, 33.02], [-6.78, -0.19, 33.03], [-2.98, -2.57, 32.4], [-3.4, -5.94, 43.41], [-6.57, -5.21, 42.94], [-1.19, -4.76, 43.48], [-4.51, -3.99, 42.49], [-9.08, -6.38, 41.37], [-4.47, -5.69, 40.59], [-6.96, -5.17, 40.57], [-2.32, -4.49, 39.96], [-6.16, -3.66, 38.71], [-2.35, -6.16, 38.06], [-4.81, -5.65, 38.07], [-7.9, -4.95, 37.42], [-4.04, -4.13, 36.17], [-7.14, -3.42, 35.54], [-2.67, -6.12, 35.5], [-5.8, -5.42, 34.87], [-1.86, -4.58, 33.55], [-5.08, -3.85, 33.05], [-7.44, -3.26, 33.04], [-3.81, -5.9, 32.55], [-4.16, -9.14, 43.41], [-7.34, -8.41, 42.94], [-1.96, -7.97, 43.48], [-5.27, -7.2, 42.49], [-9.85, -9.59, 41.37], [-5.24, -8.89, 40.59], [-7.73, -8.37, 40.57], [-3.08, -7.69, 39.96], [-6.93, -6.86, 38.71], [-3.12, -9.37, 38.06], [-5.58, -8.85, 38.07], [-8.68, -8.15, 37.43], [-4.8, -7.33, 36.17], [-7.91, -6.64, 35.53], [-3.45, -9.33, 35.54], [-6.55, -8.65, 34.94], [-2.59, -7.85, 33.58], [-5.83, -7.23, 33.02], [-8.19, -6.59, 33.04], [-4.41, -9.17, 32.62], [-4.93, -12.35, 43.41], [-8.1, -11.62, 42.94], [-2.73, -11.17, 43.48], [-6.04, -10.4, 42.49], [-10.62, -12.79, 41.37], [-6.01, -12.1, 40.59], [-8.49, -11.58, 40.57], [-3.85, -10.9, 39.96], [-7.7, -10.07, 38.71], [-3.89, -12.57, 38.06], [-6.34, -12.06, 38.07], [-9.44, -11.36, 37.42], [-5.57, -10.55, 36.21], [-8.69, -9.85, 35.54], [-4.23, -12.55, 35.57], [-7.34, -11.83, 34.98], [-3.45, -11.1, 33.68], [-6.55, -10.32, 33.07], [-9.02, -9.99, 33.05], [-5.29, -12.31, 32.33]], "relaxed_positions_A": [[-4.8, -1.7, 6.92], [-6.71, -4.52, 8.24], [-6.72, -2.03, 8.5], [-6.72, -7.98, 8.64], [-4.81, -9.57, 8.99], [-4.79, -5.3, 9.93], [-6.72, -11.9, 10.01], [-4.8, -13.91, 10.49], [-4.8, -3.05, 10.89], [-6.72, -15.58, 11.28], [-4.8, -9.23, 11.45], [-6.71, -5.81, 12.02], [-6.73, -10.94, 12.27], [-4.8, -12.96, 12.75], [-6.72, -3.49, 12.85], [-6.72, -15.21, 13.79], [-4.8, -0.85, 13.92], [-4.8, -6.73, 14.25], [-4.8, -4.22, 14.57], [-4.8, -9.82, 14.9], [-6.72, -6.84, 15.92], [-6.72, -12.43, 16.24], [-6.72, -9.93, 16.57], [-6.72, -15.8, 16.89], [-4.8, -1.44, 17.03], [-4.8, -13.19, 17.95], [-6.72, -3.69, 18.03], [-4.8, -5.72, 18.5], [-4.8, -10.89, 18.84], [-6.72, -7.42, 19.3], [-4.8, -1.07, 19.53], [-6.72, -13.62, 19.99], [-6.72, -2.76, 20.32], [-4.8, -4.79, 20.79], [-6.72, -11.32, 20.87], [-6.72, -7.04, 21.8], [-4.8, -8.71, 21.94], [-4.8, -14.59, 22.26], [-4.8, -12.08, 22.58], [-4.8, -1.65, 22.91], [-6.72, -14.69, 23.93], [-6.72, -4.26, 24.25], [-6.72, -1.76, 24.58], [-6.72, -7.63, 24.9], [-4.8, -9.3, 25.04], [-4.89, -4.99, 25.85], [-6.66, -11.64, 26.12], [-4.86, -13.59, 26.52], [-4.75, -2.7, 26.88], [-6.75, -15.34, 27.27], [-4.81, -8.95, 27.58], [-6.72, -5.31, 27.86], [-6.64, -10.65, 28.39], [-4.76, -12.75, 28.85], [-6.74, -2.92, 28.44], [-6.6, -14.91, 29.89], [-4.72, -0.49, 30.43], [-4.7, -6.76, 30.3], [-5.19, -4.02, 30.52], [-6.86, -8.7, 31.16], [-0.96, -1.7, 6.92], [-2.88, -4.52, 8.24], [-2.88, -2.03, 8.5], [-2.88, -7.98, 8.64], [-8.64, -9.57, 8.99], [-8.63, -5.3, 9.93], [-2.88, -11.9, 10.01], [-8.64, -13.91, 10.49], [-0.96, -3.05, 10.89], [-10.56, -15.58, 11.28], [-8.64, -9.23, 11.45], [-2.88, -5.81, 12.02], [-2.89, -10.94, 12.27], [-8.64, -12.96, 12.75], [-2.88, -3.49, 12.85], [-10.56, -15.21, 13.79], [-0.96, -0.85, 13.92], [-8.64, -6.73, 14.25], [-8.64, -4.22, 14.57], [-8.64, -9.82, 14.9], [-2.88, -6.84, 15.92], [-10.56, -12.43, 16.24], [-2.88, -9.93, 16.57], [-10.56, -15.8, 16.89], [-0.96, -1.44, 17.03], [-8.64, -13.19, 17.95], [-2.88, -3.69, 18.03], [-8.64, -5.72, 18.5], [-8.64, -10.89, 18.84], [-2.88, -7.42, 19.3], [-0.96, -1.07, 19.53], [-10.56, -13.62, 19.99], [-2.88, -2.76, 20.32], [-8.64, -4.79, 20.79], [-2.88, -11.32, 20.87], [-2.88, -7.04, 21.8], [-8.64, -8.71, 21.94], [-8.64, -14.59, 22.26], [-8.64, -12.08, 22.58], [-0.96, -1.65, 22.91], [-10.56, -14.69, 23.93], [-2.88, -4.26, 24.25], [-2.88, -1.76, 24.58], [-2.88, -7.63, 24.9], [-8.64, -9.3, 25.04], [-8.73, -5.07, 26.07], [-2.9, -11.55, 26.07], [-8.65, -13.74, 26.61], [-1.02, -2.68, 26.74], [-10.46, -15.4, 27.48], [-8.59, -9.02, 27.57], [-2.74, -5.57, 28.13], [-2.85, -10.71, 28.36], [-8.65, -12.7, 28.87], [-2.93, -3.13, 29.81], [-10.57, -14.93, 29.94], [-0.92, -0.61, 29.83], [-8.69, -6.76, 29.63], [-1.32, -4.62, 30.97], [-2.62, -8.27, 30.84], [-5.69, -15.54, 43.45], [-8.86, -14.81, 42.98], [-3.49, -14.37, 43.52], [-6.8, -13.59, 42.53], [-11.38, -15.99, 41.41], [-6.76, -15.29, 40.63], [-9.25, -14.77, 40.61], [-4.61, -14.09, 40.0], [-8.46, -13.26, 38.76], [-4.65, -15.77, 38.1], [-7.1, -15.25, 38.11], [-10.21, -14.56, 37.46], [-6.35, -13.73, 36.23], [-9.46, -13.04, 35.57], [-4.98, -15.74, 35.59], [-8.09, -15.03, 34.98], [-4.27, -14.19, 33.69], [-7.37, -13.41, 33.19], [-9.79, -13.1, 32.98], [-6.13, -15.4, 32.55], [-2.62, -2.72, 43.45], [-5.79, -1.99, 42.98], [-0.42, -1.55, 43.52], [-3.73, -0.77, 42.53], [-8.3, -3.17, 41.41], [-3.69, -2.47, 40.63], [-6.18, -1.95, 40.61], [-1.54, -1.27, 40.0], [-5.39, -0.44, 38.76], [-1.58, -2.95, 38.1], [-4.03, -2.43, 38.11], [-7.14, -1.74, 37.46], [-3.27, -0.92, 36.23], [-6.38, -0.21, 35.55], [-1.91, -2.93, 35.55], [-5.0, -2.2, 34.91], [-1.21, -1.35, 33.68], [-4.38, -0.6, 33.04], [-6.8, -0.15, 33.04], [-3.04, -2.58, 32.4], [-3.39, -5.92, 43.45], [-6.56, -5.19, 42.98], [-1.18, -4.75, 43.52], [-4.5, -3.98, 42.53], [-9.07, -6.37, 41.41], [-4.46, -5.68, 40.63], [-6.95, -5.16, 40.61], [-2.31, -4.47, 40.0], [-6.16, -3.64, 38.76], [-2.35, -6.15, 38.1], [-4.8, -5.64, 38.11], [-7.9, -4.94, 37.46], [-4.04, -4.12, 36.21], [-7.14, -3.41, 35.57], [-2.67, -6.11, 35.53], [-5.79, -5.41, 34.93], [-1.88, -4.57, 33.59], [-5.12, -3.88, 33.04], [-7.48, -3.27, 33.09], [-3.82, -5.91, 32.55], [-4.16, -9.13, 43.45], [-7.33, -8.4, 42.98], [-1.95, -7.96, 43.52], [-5.27, -7.18, 42.53], [-9.84, -9.58, 41.41], [-5.23, -8.88, 40.63], [-7.72, -8.36, 40.61], [-3.07, -7.68, 40.0], [-6.92, -6.85, 38.76], [-3.11, -9.36, 38.1], [-5.57, -8.84, 38.11], [-8.67, -8.14, 37.47], [-4.79, -7.32, 36.22], [-7.91, -6.63, 35.57], [-3.43, -9.33, 35.56], [-6.53, -8.64, 34.99], [-2.57, -7.83, 33.62], [-5.82, -7.2, 33.09], [-8.18, -6.54, 33.08], [-4.43, -9.14, 32.61], [-4.92, -12.33, 43.45], [-8.09, -11.61, 42.98], [-2.72, -11.16, 43.52], [-6.03, -10.39, 42.53], [-10.61, -12.78, 41.41], [-6.0, -12.09, 40.63], [-8.48, -11.57, 40.61], [-3.84, -10.88, 40.0], [-7.69, -10.05, 38.76], [-3.88, -12.56, 38.1], [-6.33, -12.05, 38.11], [-9.44, -11.35, 37.47], [-5.56, -10.52, 36.24], [-8.68, -9.83, 35.58], [-4.22, -12.54, 35.58], [-7.32, -11.81, 35.01], [-3.45, -11.09, 33.68], [-6.56, -10.27, 33.06], [-9.01, -9.96, 33.1], [-5.34, -12.29, 32.34]], "largest_force_eV_per_A": 0.069}, "notes_on_the_results": {"warnings": ["The joined cell has rearranged, moving an atom of S in Sb₂S₃ by 2.3 Å, and another search could end elsewhere."]}, "run_times": ["structure search with the learned potential PET-MAD and D3 (220 atoms): 451 s on 16 vCPUs (Intel Xeon).", "r²SCAN+rVV10 potentials and edges of a bulk crystal in our DFT code (20 atoms): 6 s on 16 vCPUs (AMD EPYC).", "HSE06 band edges of a bulk crystal in our DFT code (20 atoms): 18 s on 16 vCPUs (AMD EPYC).", "r²SCAN+rVV10 relaxation of a slab in our DFT code, 3 runs (100 to 220 atoms): 105 to 865 s each on 16 vCPUs (AMD EPYC, Intel Xeon).", "r²SCAN+rVV10 single point of a slab in our DFT code, 3 runs (100 to 220 atoms): 53 to 465 s each on 16 vCPUs (AMD EPYC, Intel Xeon)."]}